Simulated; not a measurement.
{"formula": "Gd4OsBr4", "space_group": "C2/c", "property": "effective masses", "method": {"name": "r²SCAN+rVV10 without spin–orbit coupling or phonons, as the bare bands' conductivity masses, averaged over each edge's carriers at 300 K", "program": "The DFT code and BoltzTraP2 26.3.1", "known_error": "We have no test on magnets, whose masses depend strongly on the functional."}, "notes": ["A carrier's mass is the harmonic mean over directions.", "The distance to the next band is the least at one k-point, among the states within 0.1 eV of the edge.", "Spin–orbit coupling on its heavy atoms can change the masses markedly.", "The moments are held in their order, which a real crystal may have lost at 300 K. Another order, even of nearly the same energy, can halve or double a heavy mass.", "Coordinates of k are in the reciprocal axes of the conventional cell.", "The remaining notes are on the crystal's structure and ground state.", "r²SCAN+rVV10 can choose the wrong magnetic order, or give one to a crystal that really has none."], "caution": "Some of these results are doubtful; see the notes after them.", "structure": {"cell": {"a": 12.713, "b": 12.593, "c": 6.531, "beta": 91}, "sites": [["Gd", "8f", 0.0779, 0.1757, 0.4917], ["Gd", "8f", 0.1741, 0.078, 0.008], ["Os", "4e", 0, 0.9962, 0.25], ["Br", "8f", 0.1153, 0.3033, 0.0801], ["Br", "8f", 0.1965, 0.3893, 0.5828]], "relaxed_in": "r²SCAN+rVV10", "starting_structure": "a guess, made by putting other elements into another crystal's structure, and relaxing or resizing it with learned potentials"}, "values": {"electron_mass_mₑ": 2.0, "electron_masses_by_direction_mₑ": {"along c": 0.8, "normal to the bc plane": 6.9, "along b": 9.6}, "electron_density_of_states_mass_mₑ": 2.8, "effective_density_of_conduction_states_at_300_K_per_cm3": 1.2e+20, "conduction_bottom_at": "zone-boundary point k = (0.5, 0.5, 0)", "distance_to_the_next_conduction_band_of_its_spin_eV": 0.08, "hole_mass_mₑ": 1.9, "hole_masses_by_direction_mₑ": {"along c": 0.68, "along a": 23, "along b": 24}, "hole_density_of_states_mass_mₑ": 4.4, "effective_density_of_valence_states_at_300_K_per_cm3": 2.3e+20, "valence_top_at": "zone-boundary point k = (0.5, 0.5, 0)", "distance_to_the_next_valence_band_of_its_spin_eV": 0.41}, "ground_state": {"method": "r²SCAN+rVV10", "program": "dft", "energy_above_hull_meV_per_atom": 0, "magnetic_order": "antiferromagnetic"}, "notes_on_the_results": {"notes": ["The gap of these bands, 0.39 eV, is well under HSE06's, 0.82, but HSE06 can overstate the gaps of such compounds, so either may be the nearer.", "The remaining notes are on the crystal's structure and ground state.", "In r²SCAN+rVV10, a gap as narrow as this crystal's is often half the real one, or less."]}, "run_times": {"this_property": ["r²SCAN+rVV10 single point with band energies, 5 runs (18 atoms, 72 k-points, spin-polarised): from 95 s (bands at 61 k-points) to 4.8 min (bands at 320 k-points) on 16 vCPUs (Intel Xeon), summing to 14 min.", "BoltzTraP2, band interpolation and Boltzmann transport (18 atoms, 16 bands, 575 irreducible k-points): 11 s on 4 vCPUs (AMD EPYC).", "Together these used 3.7 vCPU-hours."]}}